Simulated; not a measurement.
{"series": "O replaced by 2 Br, on a rearranged form of bare monoclinic ZrO₂(001)", "what_changes": "the coverage", "about": "These values are gathered from the members' own records, and the series may have further members that aren't given here. A pair of members is compared in the methods that have both. The methods disagree on it if two put it in opposite orders, each by more than any stated margin, and it's otherwise too close to tell if one is within that margin. Signs are counted likewise. A percentage is null where the mean size is within the margin. Agreement between methods doesn't show that they're right.", "quantities": [{"quantity": "the mean energy of O(surface) + 2 HBr(g) → 2 Br(surface) + H₂O(g), in eV", "methods_and_checks": ["r²SCAN+rVV10, on the lowest structures that a search on learned potentials and DFT's relaxations found. A mean or a change counts from the starting surface. RPBE, rev-vdW-DF2 and HSE06 are single points on the r²SCAN+rVV10 structures and lattice, and of those only rev-vdW-DF2 has dispersion. The cell keeps the untreated lattice, so a modified layer can be strained. Energies have no zero-point, thermal or spin–orbit terms, and none is a barrier. These values haven't been checked against measurements. The starting surface is a rearranged form, which a search with nothing added found below the surface as it was first made."], "members": [{"member": "0.9 per nm², or 1/4 for each (1×1) cell of the unreconstructed face", "note": "The added atoms lie on the surface, and break none of its back bonds.", "r²SCAN+rVV10": -3.13, "RPBE": -2.0, "rev-vdW-DF2": -2.75, "HSE06": -2.61}, {"member": "2.8 per nm², or 3/4 for each (1×1) cell of the unreconstructed face", "note": "Back bonds broken in the cell, besides those of the atoms that were exchanged: 4. Added atoms that lie beneath a neighbour: 0. Atoms other than H, N, O, S and halogens that lie over 1.2 Å from the starting places that they best match: 1 Zr (up to 1.8 Å). New bonds among the surface's own atoms: 3 Zr–O. These changes count from the rearranged start. Of the back bonds of the surface as it was first made it breaks fewer (2), so some may only undo that rearrangement.", "r²SCAN+rVV10": -1.97, "RPBE": -0.92, "rev-vdW-DF2": -1.67, "HSE06": -1.56}, {"member": "5.6 per nm², or 3/2 for each (1×1) cell of the unreconstructed face", "note": "Back bonds broken in the cell, besides those of the atoms that were exchanged: 5. Added atoms that lie beneath a neighbour: 3. Atoms other than H, N, O, S and halogens that lie over 1.2 Å from the starting places that they best match: 3 Zr (up to 4.1 Å; 2 lifted by over 1.5 Å, and at most 3.0). New bonds among the surface's own atoms: 4 Zr–O.", "r²SCAN+rVV10": -1.31, "RPBE": -0.43, "rev-vdW-DF2": -1.09, "HSE06": -0.97}], "agreement": {"margin": 0.03, "all methods": {"on_each_member's_sign": {"agree": 3, "disagree": 0}, "on_each_pair's_order": {"agree": 3, "disagree": 0}}, "RPBE against r²SCAN+rVV10": {"on_each_member's_sign": {"agree": 3, "disagree": 0}, "on_each_pair's_order": {"agree": 3, "disagree": 0}, "mean_difference": 1.02, "mean_absolute_difference_as_percent_of_the_mean_size": 47.7, "mean_absolute_difference_in_changes_between_members_as_percent_of_their_mean_size": 13.7}, "rev-vdW-DF2 against r²SCAN+rVV10": {"on_each_member's_sign": {"agree": 3, "disagree": 0}, "on_each_pair's_order": {"agree": 3, "disagree": 0}, "mean_difference": 0.3, "mean_absolute_difference_as_percent_of_the_mean_size": 14.0, "mean_absolute_difference_in_changes_between_members_as_percent_of_their_mean_size": 8.8}, "HSE06 against r²SCAN+rVV10": {"on_each_member's_sign": {"agree": 3, "disagree": 0}, "on_each_pair's_order": {"agree": 3, "disagree": 0}, "mean_difference": 0.423, "mean_absolute_difference_as_percent_of_the_mean_size": 19.8, "mean_absolute_difference_in_changes_between_members_as_percent_of_their_mean_size": 9.9}}}, {"quantity": "the rise of the vacuum level over the slab's inside, in eV", "methods_and_checks": [{"for": ["0.9 per nm², or 1/4 for each (1×1) cell of the unreconstructed face"], "about": "r²SCAN+rVV10, on the lowest structures that a search on learned potentials and DFT's relaxations found. A mean or a change counts from the starting surface. RPBE, rev-vdW-DF2 and HSE06 are single points on the r²SCAN+rVV10 structures and lattice, and of those only rev-vdW-DF2 has dispersion. The cell keeps the untreated lattice, so a modified layer can be strained. Energies have no zero-point, thermal or spin–orbit terms, and none is a barrier. These values haven't been checked against measurements. The starting surface is a rearranged form, which a search with nothing added found below the surface as it was first made."}, {"for": ["2.8 per nm², or 3/4 for each (1×1) cell of the unreconstructed face", "5.6 per nm², or 3/2 for each (1×1) cell of the unreconstructed face"], "about": "r²SCAN+rVV10, on the lowest structures that a search on learned potentials and DFT's relaxations found. A mean or a change counts from the starting surface. RPBE, rev-vdW-DF2 and HSE06 are single points on the r²SCAN+rVV10 structures and lattice, and of those only rev-vdW-DF2 has dispersion. The cell keeps the untreated lattice, so a modified layer can be strained. Energies have no zero-point, thermal or spin–orbit terms, and none is a barrier. These values haven't been checked against measurements. The starting surface is a rearranged form, which a search with nothing added found below the surface as it was first made. A rebuilt layer's shift of levels depends on the structure that its search ended in, which all the methods share. In 76 such layers a second search moved it by a mean 22% (0.24 eV) in r²SCAN+rVV10, and by up to 2 eV, with a change of sign. It moved 78 plain overlayers' shifts by a mean 4%, and seven of those by 0.05 to 0.5 eV."}], "members": [{"member": "0.9 per nm², or 1/4 for each (1×1) cell of the unreconstructed face", "r²SCAN+rVV10": 0.34, "RPBE": 0.33, "rev-vdW-DF2": 0.29, "HSE06": 0.33}, {"member": "2.8 per nm², or 3/4 for each (1×1) cell of the unreconstructed face", "r²SCAN+rVV10": 0.29, "RPBE": 0.32, "rev-vdW-DF2": 0.21, "HSE06": 0.24}, {"member": "5.6 per nm², or 3/2 for each (1×1) cell of the unreconstructed face", "r²SCAN+rVV10": 0.71, "RPBE": 0.73, "rev-vdW-DF2": 0.59, "HSE06": 0.7}], "agreement": {"margin": 0.03, "all methods": {"on_each_member's_sign": {"agree": 3, "disagree": 0}, "on_each_pair's_order": {"agree": 2, "disagree": 0, "too_close_to_tell": 1}}, "RPBE against r²SCAN+rVV10": {"on_each_member's_sign": {"agree": 3, "disagree": 0}, "on_each_pair's_order": {"agree": 2, "disagree": 0, "too_close_to_tell": 1}, "mean_difference": 0.0133, "mean_absolute_difference_as_percent_of_the_mean_size": 4.5, "mean_absolute_difference_in_changes_between_members_as_percent_of_their_mean_size": 9.5}, "rev-vdW-DF2 against r²SCAN+rVV10": {"on_each_member's_sign": {"agree": 3, "disagree": 0}, "on_each_pair's_order": {"agree": 3, "disagree": 0}, "mean_difference": -0.0833, "mean_absolute_difference_as_percent_of_the_mean_size": 18.7, "mean_absolute_difference_in_changes_between_members_as_percent_of_their_mean_size": 16.7}, "HSE06 against r²SCAN+rVV10": {"on_each_member's_sign": {"agree": 3, "disagree": 0}, "on_each_pair's_order": {"agree": 3, "disagree": 0}, "mean_difference": -0.0233, "mean_absolute_difference_as_percent_of_the_mean_size": 5.2, "mean_absolute_difference_in_changes_between_members_as_percent_of_their_mean_size": 9.5}}}, {"quantity": "the energy to take off ZrBr₄(g), in eV", "methods_and_checks": ["r²SCAN+rVV10. Each value is one local removal from the lowest structure that a search found, with ligands from within 5 Å. What stays behind was only relaxed, so a value is an upper bound, and can jump by several eV between members with the atom that was within reach and how well its hole heals. All the methods share those structures, so their agreement doesn't make such a jump a trend in etching. None has been checked against a measurement. RPBE, rev-vdW-DF2 and HSE06 are single points on the r²SCAN+rVV10 structures and lattice, and of those only rev-vdW-DF2 has dispersion. The cell keeps the untreated lattice, so a modified layer can be strained. Energies have no zero-point, thermal or spin–orbit terms, and none is a barrier."], "members": [{"member": "2.8 per nm², or 3/4 for each (1×1) cell of the unreconstructed face", "note": "Bonds cut: 3 Zr–O and 6 Zr–Br. It had 2 of its 4 ligands, and took 2 from other atoms.", "r²SCAN+rVV10": 4.3, "RPBE": 1.26, "rev-vdW-DF2": 3.68, "HSE06": 2.9}, {"member": "5.6 per nm², or 3/2 for each (1×1) cell of the unreconstructed face", "note": "Bonds cut: 1 Zr–O and 5 Zr–Br. It had 4 of its 4 ligands already. With the rest in its lowest known form it would be 1.57 eV in r²SCAN+rVV10.", "r²SCAN+rVV10": 2.3, "RPBE": -0.54, "rev-vdW-DF2": 1.91, "HSE06": 1.02}], "agreement": {"margin": 0.03, "all methods": {"on_each_member's_sign": {"agree": 1, "disagree": 1}, "on_each_pair's_order": {"agree": 1, "disagree": 0}}, "RPBE against r²SCAN+rVV10": {"on_each_member's_sign": {"agree": 1, "disagree": 1}, "on_each_pair's_order": {"agree": 1, "disagree": 0}, "mean_difference": -2.94, "mean_absolute_difference_as_percent_of_the_mean_size": 89.1, "mean_absolute_difference_in_changes_between_members_as_percent_of_their_mean_size": 10.0}, "rev-vdW-DF2 against r²SCAN+rVV10": {"on_each_member's_sign": {"agree": 2, "disagree": 0}, "on_each_pair's_order": {"agree": 1, "disagree": 0}, "mean_difference": -0.505, "mean_absolute_difference_as_percent_of_the_mean_size": 15.3, "mean_absolute_difference_in_changes_between_members_as_percent_of_their_mean_size": 11.5}, "HSE06 against r²SCAN+rVV10": {"on_each_member's_sign": {"agree": 2, "disagree": 0}, "on_each_pair's_order": {"agree": 1, "disagree": 0}, "mean_difference": -1.34, "mean_absolute_difference_as_percent_of_the_mean_size": 40.6, "mean_absolute_difference_in_changes_between_members_as_percent_of_their_mean_size": 6.0}}}]}